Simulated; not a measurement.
{"formula": "Hf3MoB4", "space_group": "Pm", "property": "Bader charges", "method": {"name": "r²SCAN, with Bader's analysis of the density", "program": "our DFT code", "known_error": "In our tests on over 100 crystals, our DFT code's and VASP's mean charges of an element differed by 0.01 e in the median, and by about 0.3 e at most, in perchlorates, where our DFT code's match a calculation with all the electrons."}, "notes": ["Sites are numbered by element in the order of the structure's list, and are given only where an element's atoms differ by 0.05 e or more.", "A Bader charge is not an oxidation state: in a salt it's usually smaller, and in an alloy it also counts how the atoms share the space.", "Our own script averages the atoms' charges, and gives any maximum of the density on a bond between two like atoms of a non-metal or metalloid to those atoms.", "Electrons between the atoms, as in an electride, count as an atom's unless the density has a maximum there.", "The values leave out spin–orbit coupling."], "values": {"mean_charges_e": {"Hf": 1.46, "Mo": 0.35, "B": -1.18}, "charges_of_unlike_sites_e": {"Hf1": 1.51, "Hf2": 1.5, "Hf3": 1.38, "B1": -1.12, "B2": -1.13, "B3": -1.2, "B4": -1.29}, "mean_basin_volumes_Å3": {"Hf": 12.9, "Mo": 15.6, "B": 10.7}}, "structure": {"cell": {"a": 4.826, "b": 3.17, "c": 6.346, "beta": 91.13}, "sites": [["Hf", "1a", 0, 0, 0], ["Hf", "1a", 0.254, 0, 0.484], ["Hf", "1b", 0.5048, 0.5, 0.8415], ["Mo", "1b", 0.7471, 0.5, 0.3505], ["B", "1a", 0.4832, 0, 0.1415], ["B", "1a", 0.775, 0, 0.6295], ["B", "1b", 0.2967, 0.5, 0.1944], ["B", "1b", 0.9695, 0.5, 0.6885]], "relaxed_in": "r²SCAN", "starting_structure": "a guess, made by putting other elements into another crystal's structure, and relaxing or resizing it with learned potentials"}, "ground_state": {"method": "r²SCAN", "program": "our DFT code", "energy_above_hull_meV_per_atom": 62, "magnetic_order": "none"}, "run_times": {"this_property": ["Our DFT code, r²SCAN single point with Bader charges (8 atoms, 880 k-points): 34 s on 16 vCPUs (Intel Xeon)."]}}